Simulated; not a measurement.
{"property": "how strain changes a point defect's energies", "host": "bixbyite In2O3", "formula": "In2O3", "defect": "Mg on a site of In paired with a vacancy of O", "symbol": "Mg_In–v_O", "method": "Plane-wave PAW DFT, in a supercell of 160 sites with one k-point away from Γ, Gaussian smearing of 0.01 eV and no symmetry, at 0 K and without vibrations, dispersion or spin–orbit coupling. Each charge starts from its own lowest site, structure and spin, which a search of many sites, rebonded shapes and random moves had found in r²SCAN and HSE06, without strain and with an older build. HSE06 relaxed the atoms to 0.005 eV/Å without strain, and to 0.01 at each strain of the series. DD-r²SCAN, r²SCAN and HSEsol each moved the atoms again, without strain. Each method has its own lattice and elastic constants, and its cutoff's middle is 510 eV in HSE06, 570 eV in DD-r²SCAN, 570 eV in r²SCAN and 570 eV in HSEsol. DD-r²SCAN is a dielectric-dependent global hybrid on r²SCAN, whose 23.2% of exact exchange is the inverse of r²SCAN's optical permittivity. Each relaxed cell was searched for lower electronic states, with an open shell's net spin held. A strained one starts from the unstrained structure and magnetic order, so another form may come lower under strain. Dipoles come from the stress less the perfect supercell's, averaged over the defect's own symmetry. Charged formation energies have Kumagai and Oba's correction, with r²SCAN's static permittivity and its slope in the strain. Their dipoles take the band edge's own slope, in place of the program's estimated offset.", "known_error": "Against measurements, and as a share of their mean size, HSE06 missed the volumes of 12 dopants in Si, Ge, GaAs and diamond by 20% on average, the pressure shifts of 16 levels in Si, Ge, GaAs and InP by 19%, and the traceless dipoles of 6 defects in Si and diamond by 26%, with every clear sign right. Most of those levels' shifts are largely the band's own. No other host was checked, and so no oxide or nitride.", "definitions": "Strain and stress are positive in tension. The conventional cell's a lies along x and its b in the plane of x and y, and tensors are listed as xx, yy, zz, yz, xz and xy. The elastic dipole is minus the formation energy's slope in the strain, with the atoms' chemical potentials fixed. The relaxation volume is that energy's slope in the pressure, where 1 Å³ is 6.24 meV/GPa. It's the crystal's change of volume at a fixed number of sites. An atom's listed neighbours are only its nearest, and may leave out bonds that are over about a tenth longer. So these volumes and the series leave out the new site that a vacancy's atom may take elsewhere, which its formation volume and enthalpy would include. A charged defect's values depend on where its electrons go, and have the Fermi level tied to the valence band's top unless they name the conduction band. Where a strain splits either edge, dipoles and slopes take its mean, while the series takes the highest valence state and the lowest conduction one. Under biaxial strain the crystal is a film on the named plane with a free face, and under uniaxial stress a bar along the named direction with free sides, both by linear elasticity. Slopes are for the printed orientation under each equivalent plane or direction. The series takes at each sign the one that lowers the energy most, as if the defect could turn. Each charge is oriented and turned by itself, so the difference of two charges' printed slopes needn't be a level's. The values hold only for the printed form and its copies under the host's symmetry. Any form on an unlike site or along an unlike bond wasn't strained, though it can lie close in energy and have slopes of the other sign.", "notes": ["All the methods share a supercell and k-point that needn't have the host's symmetry. Where an unpaired electron has nearly equal orbitals to choose from, that can pick one or turn the dipole.", "r²SCAN has no value for the charge +2, since its spin was shared out differently."], "host_crystal": {"space_group": "Ia-3", "a_b_c_Å": {"HSE06": [10.139, 10.139, 10.139], "DD-r²SCAN": [10.079, 10.079, 10.079], "r²SCAN": [10.157, 10.157, 10.157], "HSEsol": [10.058, 10.058, 10.058]}, "volume_per_atom_Å3": {"HSE06": 13.03, "DD-r²SCAN": 12.8, "r²SCAN": 13.1, "HSEsol": 12.72}, "bulk_modulus_GPa": {"HSE06": 171, "DD-r²SCAN": 186, "r²SCAN": 169, "HSEsol": 183}, "elastic_constants_in_HSE06_GPa": {"C11": 260, "C12": 127, "C44": 67}, "band_gap_eV": {"HSE06": 2.64, "DD-r²SCAN": 3.67, "r²SCAN": 1.67, "HSEsol": 2.68}, "gap_under_pressure_meV_per_GPa": {"HSE06": 37.1, "DD-r²SCAN": 35.6, "r²SCAN": 33.7, "HSEsol": 34.7}, "dipole_to_add_per_unit_charge_for_the_conduction_band_in_HSE06_eV": [6.3, 6.3, 6.3, 0.0, 0.0, 0.0]}, "states": [{"charge": 2, "net_spin_μB": 1, "structure_in_HSE06": {"point_group_within_0.04_Å": "1", "in_words": "One Mg has 5 O at 1.98 to 2.09 Å, and lies 0.32 Å from a site of In, which in the perfect crystal has 6 neighbours at a mean 2.19 Å. A site of O, which in the perfect crystal has 4 neighbours at a mean 2.18 Å, is empty, with 3 In at 2.32 to 2.38 Å and 1 Mg at 2.50 Å from its middle. The host's other largest moves are O by 0.35 Å. The largest moments, in μB, are 0.60 on O and 0.28 on O.", "nearest_atoms_Å": ["Mg 0.38 -0.91 0.76", "O -0.43 -2.27 1.96", "O 1.98 -1.65 -0.26", "O 1.99 0.17 1.36", "O -0.76 -1.68 -0.77", "O -0.73 0.53 1.79", "In 0.82 1.95 -2.44", "In -1.91 -0.43 -1.97", "In -1.95 1.91 0.73"]}, "Bader_charges_and_volumes_in_HSE06": "Mg +1.75 e and 5.2 Å³; the perfect host's In +1.97 e and 12.1 Å³; the perfect host's O -1.32 e and 13.6 Å³", "elastic_dipole_eV": {"HSE06": [1.6, -2.3, -2.5, -2.2, -1.7, -2.1], "DD-r²SCAN": [1.4, -0.8, -1.5, -1.5, -1.6, -2.6], "HSEsol": [1.6, -3.0, -3.0, -2.4, -1.2, -1.7]}, "relaxation_volume_Å3": {"HSE06": -1.0, "DD-r²SCAN": -0.3, "HSEsol": -1.3}, "relaxation_volume_with_the_Fermi_level_at_the_conduction_band_Å3": {"HSE06": 10.9, "DD-r²SCAN": 11.1, "HSEsol": 9.8}, "slopes_of_the_formation_energy": {"meV_per_%_of_biaxial_strain": {"(0 0 1)": {"HSE06": -17, "DD-r²SCAN": -21, "HSEsol": -16}, "(0 1 0)": {"HSE06": -13, "DD-r²SCAN": -7, "HSEsol": -17}, "(1 0 0)": {"HSE06": 63, "DD-r²SCAN": 37, "HSEsol": 77}}, "meV_per_%_of_strain_under_uniaxial_stress": {"[1 1 0]": {"HSE06": 22, "DD-r²SCAN": 27, "HSEsol": 17}, "[1 -1 0]": {"HSE06": -34, "DD-r²SCAN": -41, "HSEsol": -28}, "[1 0 -1]": {"HSE06": -26, "DD-r²SCAN": -24, "HSEsol": -21}, "[1 0 1]": {"HSE06": 18, "DD-r²SCAN": 19, "HSEsol": 9}, "[0 1 -1]": {"HSE06": -8, "DD-r²SCAN": -6, "HSEsol": -6}, "[0 1 1]": {"HSE06": 50, "DD-r²SCAN": 32, "HSEsol": 58}}}}, {"charge": 1, "net_spin_μB": 0, "structure_in_HSE06": {"point_group_within_0.1_Å": "1", "in_words": "One Mg has 5 O at 2.01 to 2.14 Å, and lies 0.28 Å from a site of In, which in the perfect crystal has 6 neighbours at a mean 2.19 Å. A site of O, which in the perfect crystal has 4 neighbours at a mean 2.18 Å, is empty, with 3 In at 2.35 to 2.47 Å and 1 Mg at 2.41 Å from its middle.", "nearest_atoms_Å": ["Mg -0.54 0.87 -0.63", "O -1.86 1.93 -1.71", "O -1.27 -0.84 -1.46", "O 0.94 1.61 0.67", "O 0.90 1.45 -2.07", "O -1.76 1.41 1.04", "In 1.84 0.39 2.13", "In -0.47 -2.35 2.20", "In 2.30 -2.38 -0.24"]}, "Bader_charges_and_volumes_in_HSE06": "Mg +1.75 e and 5.4 Å³", "elastic_dipole_eV": {"HSE06": [-1.8, -2.0, -2.1, -1.4, -1.8, -0.9], "DD-r²SCAN": [-2.0, -2.2, -2.4, -1.3, -2.1, -0.8], "r²SCAN": [-1.9, -2.1, -2.2, -1.2, -1.8, -0.7], "HSEsol": [-1.8, -2.0, -2.1, -1.3, -1.8, -0.7]}, "relaxation_volume_Å3": {"HSE06": -1.8, "DD-r²SCAN": -1.9, "r²SCAN": -2.0, "HSEsol": -1.7}, "relaxation_volume_with_the_Fermi_level_at_the_conduction_band_Å3": {"HSE06": 4.1, "DD-r²SCAN": 3.8, "r²SCAN": 3.4, "HSEsol": 3.9}, "slopes_of_the_formation_energy": {"meV_per_%_of_biaxial_strain": {"(0 0 1)": {"HSE06": 17, "DD-r²SCAN": 19, "r²SCAN": 19, "HSEsol": 17}, "(0 1 0)": {"HSE06": 19, "DD-r²SCAN": 21, "r²SCAN": 20, "HSEsol": 18}, "(1 0 0)": {"HSE06": 24, "DD-r²SCAN": 26, "r²SCAN": 24, "HSEsol": 23}}, "meV_per_%_of_strain_under_uniaxial_stress": {"[1 1 0]": {"HSE06": 17, "DD-r²SCAN": 16, "r²SCAN": 16, "HSEsol": 15}, "[1 -1 0]": {"HSE06": -6, "DD-r²SCAN": -3, "r²SCAN": -3, "HSEsol": -4}, "[1 0 -1]": {"HSE06": -18, "DD-r²SCAN": -20, "r²SCAN": -17, "HSEsol": -18}, "[1 0 1]": {"HSE06": 31, "DD-r²SCAN": 34, "r²SCAN": 30, "HSEsol": 30}, "[0 1 -1]": {"HSE06": -11, "DD-r²SCAN": -8, "r²SCAN": -8, "HSEsol": -9}, "[0 1 1]": {"HSE06": 27, "DD-r²SCAN": 26, "r²SCAN": 24, "HSEsol": 24}}}}], "levels": [{"transition": "(+2/+1)", "notes": ["These charges' lowest forms are different centres, on unlike sites, along unlike axes or with their parts exchanged. So this level and its shifts hold only if the defect can move from one to the other."], "above_the_valence_band_eV": {"HSE06": 0.18, "DD-r²SCAN": 0.64, "HSEsol": 0.12}, "growth_of_its_distance_from_the_valence_band_meV_per_GPa": {"HSE06": -5, "DD-r²SCAN": -10, "HSEsol": -3}, "growth_of_its_distance_from_the_conduction_band_meV_per_GPa": {"HSE06": 42, "DD-r²SCAN": 46, "HSEsol": 37}}], "agreement_of_the_methods": "Each of the defect's volumes and slopes has 3 to 4 methods. Of the 22 that aren't close to zero, they agree on every sign, and their range is a median 19% of the largest size. They agree on the order of the charges' volumes.", "series_in_HSE06": {"hydrostatic_pressure": {"volume_change_%": [-1.5, 0.0, 1.5], "pressure_GPa": [2.66, 0.0, -2.47], "band_gap_eV": [2.734, 2.637, 2.543], "charge_+2": {"change_in_formation_energy_meV": [-27, 0, 10], "the_same_at_the_conduction_band_meV": [166, 0, -179], "mean_distance_from_Mg_to_its_5_nearest_O_Å": [2.025, 2.038, 2.053], "mean_distance_from_an_empty_site_of_O_to_its_neighbours_Å": [2.373, 2.392, 2.41]}, "charge_+1": {"change_in_formation_energy_meV": [-36, 0, 25], "the_same_at_the_conduction_band_meV": [60, 0, -70], "mean_distance_from_Mg_to_its_5_nearest_O_Å": [2.068, 2.082, 2.096], "mean_distance_from_an_empty_site_of_O_to_its_neighbours_Å": [2.387, 2.404, 2.422]}, "(+2/+1)_between_different_centres_above_the_valence_band_eV": [0.175, 0.184, 0.199]}, "biaxial_strain_on_(0 0 1)_unless_another_is_named": {"strain_%": [-2.0, -1.0, 0.0, 1.0, 2.0], "stress_GPa": [-5.54, -2.7, 0.0, 2.56, 4.99], "volume_change_per_unit_strain": 1.02, "band_gap_eV": [2.72, 2.685, 2.637, 2.558, 2.467], "rise_of_the_valence_top_beyond_its_mean_slope_meV": [38, 15, 0, 13, 33], "charge_+2": {"plane": ["(1 0 0)", "(1 0 0)", null, "(0 0 1)", "(0 0 1)"], "change_in_formation_energy_meV": [-122, -54, 0, -2, -14], "the_same_at_the_conduction_band_meV": [43, 41, 0, -161, -355], "mean_distance_from_Mg_to_its_5_nearest_O_Å": [2.022, 2.03, 2.038, 2.048, 2.059], "mean_distance_from_an_empty_site_of_O_to_its_neighbours_Å": [2.36, 2.376, 2.392, 2.4, 2.409]}, "charge_+1": {"plane": ["(1 0 0)", "(1 0 0)", null, "(0 0 1)", "(0 0 1)"], "change_in_formation_energy_meV": [-48, -18, 0, 22, 33], "the_same_at_the_conduction_band_meV": [34, 29, 0, -58, -137], "mean_distance_from_Mg_to_its_5_nearest_O_Å": [2.065, 2.074, 2.082, 2.092, 2.103], "mean_distance_from_an_empty_site_of_O_to_its_neighbours_Å": [2.378, 2.391, 2.404, 2.419, 2.434]}, "(+2/+1)_between_different_centres_above_the_valence_band_eV": [0.258, 0.22, 0.184, 0.209, 0.231]}, "uniaxial_stress_along_[1 1 0]_unless_another_is_named": {"strain_%": [-1.0, 0.0, 1.0], "stress_GPa": [-1.81, 0.0, 1.74], "volume_change_per_unit_strain": 0.35, "band_gap_eV": [2.654, 2.637, 2.612], "rise_of_the_valence_top_beyond_its_mean_slope_meV": [5, 0, 3], "charge_+2": {"direction": ["[0 1 1]", null, "[1 -1 0]"], "change_in_formation_energy_meV": [-50, 0, -31], "the_same_at_the_conduction_band_meV": [-17, 0, -82], "mean_distance_from_Mg_to_its_5_nearest_O_Å": [2.033, 2.038, 2.041], "mean_distance_from_an_empty_site_of_O_to_its_neighbours_Å": [2.388, 2.392, 2.394]}, "charge_+1": {"direction": ["[1 0 1]", null, "[1 0 -1]"], "change_in_formation_energy_meV": [-30, 0, -17], "the_same_at_the_conduction_band_meV": [-14, 0, -42], "mean_distance_from_Mg_to_its_5_nearest_O_Å": [2.08, 2.082, 2.086], "mean_distance_from_an_empty_site_of_O_to_its_neighbours_Å": [2.399, 2.404, 2.405]}, "(+2/+1)_between_different_centres_above_the_valence_band_eV": [0.204, 0.184, 0.199]}}, "run_times": ["HSE06 relaxation and search for lower states of the perfect supercell, in the DFT code (160 atoms): 33 s on one H200.", "HSE06 relaxation and search for lower states, in the DFT code, 2 runs (159 atoms): 43 to 55 s each on one H100.", "HSE06 relaxations and searches for lower states under strain of the perfect supercell, in the DFT code (160 atoms): 53 s on one H100.", "HSE06 relaxations and searches for lower states under strain of the perfect supercell, in the DFT code, 6 runs (160 atoms): 56 to 116 s each on one H200.", "HSE06 relaxations and searches for lower states under strain, in the DFT code, 2 runs (159 atoms): 270 to 355 s each on one H100.", "DD-r²SCAN relaxation and search for lower states of the perfect supercell, in the DFT code (160 atoms): 50 s on one H100.", "DD-r²SCAN relaxation and search for lower states, in the DFT code, 2 runs (159 atoms): 42 to 68 s each on one H100.", "r²SCAN relaxation and search for lower states of the perfect supercell, in the DFT code (160 atoms): 91 s on 16 vCPUs (AMD EPYC).", "r²SCAN relaxation and search for lower states, in the DFT code, 2 runs (159 atoms): 316 to 568 s each on 16 vCPUs (Intel Xeon).", "HSEsol relaxation and search for lower states of the perfect supercell, in the DFT code (160 atoms): 105 s on one H200.", "HSEsol relaxation and search for lower states, in the DFT code, 2 runs (159 atoms): 49 to 91 s each on one H100."]}